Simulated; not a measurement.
{"series": "Co clusters on bare cubic TaN(100), distorted", "what_changes": "the number of atoms", "about": "These values are gathered from the members' own records, and the series may have further members that aren't given here. A pair of members is compared in the methods that have both. The methods disagree on it if two put it in opposite orders, each by more than any stated margin, and it's otherwise too close to tell if one is within that margin. Signs are counted likewise. A percentage is null where the mean size is within the margin. Agreement between methods doesn't show that they're right.", "quantities": [{"quantity": "binding of the last atom, against a lone adatom, in eV", "methods_and_checks": ["Slab DFT in our DFT code, on the lowest flat and heaped clusters that a search with learned potentials and DFT found. Each semilocal method relaxed those, and any hybrid's or VASP's values are single points. A positive binding is a gain. One that breaks or much stretches a bond of the slab counts as reacted, and is used only where no other was found, or where most clusters react. A cluster is heaped if an atom sits on top of others, or stands over 1.2 Å above one and clearly further from the slab, so an upright one counts. Any other is called flat, and can be tilted, puckered or even three-dimensional. Either may be a saddle. This method missed our own marks against measurements. In r²SCAN+rVV10, dimers' binding on metals had a median error of 47% (0.09 eV; always guessing the measured median gives 34%), too strong in 6 of 14, with the right sign in 10 of 11 changes over 0.1 eV. Lone atoms' binding, nearly all on metals, had a median error of 26% (0.53 eV; always guessing the measured median gives 15%), too strong in 21 of 26, with the right sign in 48 of 62 changes over 0.1 eV. Whether the flat cluster of six is the lower gave the observed wetting in 50 of 59 pairs, and wrongly said 'wets' in 9 and 'does not wet' in 0, while guessing that metals alone are wetted gets 50. No nitride, silica or passivated face was among these. The search can miss a form's lowest cluster, and the slab, its mesh or a sheet's cell can be too small. A search of twice the effort from another seed, on 25 random pairs whose surface mostly stays intact, ended over 0.1 eV lower for 8 of 129 structures and as much higher for 1 (by at most 1.2 eV, or 11% of that one's binding against free atoms). It found 6 forms that the first hadn't, and missed 3. With a denser mesh (and a metal one layer thicker) or a wider sheet, the binding per atom of 12 clusters of four against free atoms moved by at most 0.09 eV (2%). Heaped less flat moved by at most 0.11 eV (10% of its mean size), but for one case whose new search missed the lowest heap, by 2.0 eV."], "members": [{"member": "2 atoms", "note": "Its own record lists doubts.", "PBEsol": 0.82, "r²SCAN+rVV10": 0.96, "RPBE": 0.63}, {"member": "3 atoms", "note": "Its own record lists doubts.", "PBEsol": 0.72, "r²SCAN+rVV10": 0.91, "RPBE": 0.79}, {"member": "4 atoms", "note": "Its flat form's atoms differ in height by 1.1 Å, so that form isn't a level layer. Its own record lists doubts.", "PBEsol": 0.95, "r²SCAN+rVV10": 0.78, "RPBE": 0.96}, {"member": "5 atoms", "note": "Its flat form's atoms differ in height by 1.1 Å, so that form isn't a level layer. Its own record lists doubts.", "PBEsol": 1.18, "r²SCAN+rVV10": 1.35, "RPBE": 1.24}, {"member": "6 atoms", "note": "Its flat form's atoms differ in height by 1.0 Å, so that form isn't a level layer. Its own record lists doubts.", "PBEsol": 0.85, "r²SCAN+rVV10": 1.09, "RPBE": 1.1}], "agreement": {"margin": 0.05, "r²SCAN+rVV10 against PBEsol": {"on_each_member's_sign": {"agree": 5, "disagree": 0}, "on_each_pair's_order": {"agree": 5, "disagree": 3, "too_close_to_tell": 2}, "mean_difference": 0.114, "mean_absolute_difference_as_percent_of_the_mean_size": 20.1, "mean_absolute_difference_in_changes_between_members_as_percent_of_their_mean_size": 82.9}, "RPBE against PBEsol": {"on_each_member's_sign": {"agree": 5, "disagree": 0}, "on_each_pair's_order": {"agree": 7, "disagree": 2, "too_close_to_tell": 1}, "mean_difference": 0.04, "mean_absolute_difference_as_percent_of_the_mean_size": 12.8, "mean_absolute_difference_in_changes_between_members_as_percent_of_their_mean_size": 89.5}}}, {"quantity": "energy per atom over the bulk metal, in eV", "methods_and_checks": ["Slab DFT in our DFT code, on the lowest flat and heaped clusters that a search with learned potentials and DFT found. Each semilocal method relaxed those, and any hybrid's or VASP's values are single points. A positive binding is a gain. One that breaks or much stretches a bond of the slab counts as reacted, and is used only where no other was found, or where most clusters react. A cluster is heaped if an atom sits on top of others, or stands over 1.2 Å above one and clearly further from the slab, so an upright one counts. Any other is called flat, and can be tilted, puckered or even three-dimensional. Either may be a saddle. This method missed our own marks against measurements. In r²SCAN+rVV10, dimers' binding on metals had a median error of 47% (0.09 eV; always guessing the measured median gives 34%), too strong in 6 of 14, with the right sign in 10 of 11 changes over 0.1 eV. Lone atoms' binding, nearly all on metals, had a median error of 26% (0.53 eV; always guessing the measured median gives 15%), too strong in 21 of 26, with the right sign in 48 of 62 changes over 0.1 eV. Whether the flat cluster of six is the lower gave the observed wetting in 50 of 59 pairs, and wrongly said 'wets' in 9 and 'does not wet' in 0, while guessing that metals alone are wetted gets 50. No nitride, silica or passivated face was among these. The search can miss a form's lowest cluster, and the slab, its mesh or a sheet's cell can be too small. A search of twice the effort from another seed, on 25 random pairs whose surface mostly stays intact, ended over 0.1 eV lower for 8 of 129 structures and as much higher for 1 (by at most 1.2 eV, or 11% of that one's binding against free atoms). It found 6 forms that the first hadn't, and missed 3. With a denser mesh (and a metal one layer thicker) or a wider sheet, the binding per atom of 12 clusters of four against free atoms moved by at most 0.09 eV (2%). Heaped less flat moved by at most 0.11 eV (10% of its mean size), but for one case whose new search missed the lowest heap, by 2.0 eV."], "members": [{"member": "2 atoms", "note": "Its own record lists doubts.", "PBEsol": 1.51, "r²SCAN+rVV10": 1.54, "RPBE": 1.52}, {"member": "3 atoms", "note": "Its own record lists doubts.", "PBEsol": 1.4, "r²SCAN+rVV10": 1.39, "RPBE": 1.37}, {"member": "4 atoms", "note": "Its flat form's atoms differ in height by 1.1 Å, so that form isn't a level layer. Its own record lists doubts.", "PBEsol": 1.3, "r²SCAN+rVV10": 1.36, "RPBE": 1.25}, {"member": "5 atoms", "note": "Its flat form's atoms differ in height by 1.1 Å, so that form isn't a level layer. Its own record lists doubts.", "PBEsol": 1.18, "r²SCAN+rVV10": 1.22, "RPBE": 1.12}, {"member": "6 atoms", "note": "Its flat form's atoms differ in height by 1.0 Å, so that form isn't a level layer. Its own record lists doubts.", "PBEsol": 1.17, "r²SCAN+rVV10": 1.17, "RPBE": 1.05}], "agreement": {"margin": 0.04, "r²SCAN+rVV10 against PBEsol": {"on_each_member's_sign": {"agree": 5, "disagree": 0}, "on_each_pair's_order": {"agree": 8, "disagree": 0, "too_close_to_tell": 2}, "mean_difference": 0.024, "mean_absolute_difference_as_percent_of_the_mean_size": 2.1, "mean_absolute_difference_in_changes_between_members_as_percent_of_their_mean_size": 20.0}, "RPBE against PBEsol": {"on_each_member's_sign": {"agree": 5, "disagree": 0}, "on_each_pair's_order": {"agree": 9, "disagree": 0, "too_close_to_tell": 1}, "mean_difference": -0.05, "mean_absolute_difference_as_percent_of_the_mean_size": 4.1, "mean_absolute_difference_in_changes_between_members_as_percent_of_their_mean_size": 32.2}}}, {"quantity": "heaped less flat, for the whole cluster (positive if flat is lower), in eV", "methods_and_checks": ["Slab DFT in our DFT code, on the lowest flat and heaped clusters that a search with learned potentials and DFT found. Each semilocal method relaxed those, and any hybrid's or VASP's values are single points. A positive binding is a gain. One that breaks or much stretches a bond of the slab counts as reacted, and is used only where no other was found, or where most clusters react. A cluster is heaped if an atom sits on top of others, or stands over 1.2 Å above one and clearly further from the slab, so an upright one counts. Any other is called flat, and can be tilted, puckered or even three-dimensional. Either may be a saddle. This method missed our own marks against measurements. In r²SCAN+rVV10, dimers' binding on metals had a median error of 47% (0.09 eV; always guessing the measured median gives 34%), too strong in 6 of 14, with the right sign in 10 of 11 changes over 0.1 eV. Lone atoms' binding, nearly all on metals, had a median error of 26% (0.53 eV; always guessing the measured median gives 15%), too strong in 21 of 26, with the right sign in 48 of 62 changes over 0.1 eV. Whether the flat cluster of six is the lower gave the observed wetting in 50 of 59 pairs, and wrongly said 'wets' in 9 and 'does not wet' in 0, while guessing that metals alone are wetted gets 50. No nitride, silica or passivated face was among these. The search can miss a form's lowest cluster, and the slab, its mesh or a sheet's cell can be too small. A search of twice the effort from another seed, on 25 random pairs whose surface mostly stays intact, ended over 0.1 eV lower for 8 of 129 structures and as much higher for 1 (by at most 1.2 eV, or 11% of that one's binding against free atoms). It found 6 forms that the first hadn't, and missed 3. With a denser mesh (and a metal one layer thicker) or a wider sheet, the binding per atom of 12 clusters of four against free atoms moved by at most 0.09 eV (2%). Heaped less flat moved by at most 0.11 eV (10% of its mean size), but for one case whose new search missed the lowest heap, by 2.0 eV."], "members": [{"member": "5 atoms", "note": "Its flat form's atoms differ in height by 1.1 Å, so that form isn't a level layer. Its own record lists doubts.", "PBEsol": -0.61, "r²SCAN+rVV10": -0.59, "RPBE": -0.23}, {"member": "6 atoms", "note": "Its flat form's atoms differ in height by 1.0 Å, so that form isn't a level layer. Its own record lists doubts.", "PBEsol": 0.01, "r²SCAN+rVV10": -0.06, "RPBE": -0.14}], "agreement": {"margin": 0.05, "r²SCAN+rVV10 against PBEsol": {"on_each_member's_sign": {"agree": 1, "disagree": 0, "too_close_to_tell": 1}, "on_each_pair's_order": {"agree": 1, "disagree": 0}, "mean_difference": -0.025, "mean_absolute_difference_as_percent_of_the_mean_size": 14.5, "mean_absolute_difference_in_changes_between_members_as_percent_of_their_mean_size": 14.5}, "RPBE against PBEsol": {"on_each_member's_sign": {"agree": 1, "disagree": 0, "too_close_to_tell": 1}, "on_each_pair's_order": {"agree": 1, "disagree": 0}, "mean_difference": 0.115, "mean_absolute_difference_as_percent_of_the_mean_size": 85.5, "mean_absolute_difference_in_changes_between_members_as_percent_of_their_mean_size": 85.5}}}]}